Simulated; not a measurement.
{"reaction": "SiH(CH3)3 + SiHCl → CH3Si(CH3)2SiH2Cl", "what": "Insertion in the gas: SiHCl inserts into the Si–H bond.", "about": "One reaction of two uncharged molecules in the gas. The first is a precursor for atomic layer or chemical vapour deposition, a fragment of one or the product of its earlier exchanges, and the other a co-reactant, etchant, by-product or radical that it may meet. Such reactions run where doses overlap, and are only analogues of those on a surface. The reaction was listed by rule, so the same pair may react faster in another way, and its molecules may never have been made. Each is taken as a monomer, though some, such as BH3 and many of Al's, dimerise. Formulas show which atoms are joined, and no multiple bonds.", "method": {"program": "PySCF 2.15.1, in Gaussian basis sets with density fitting. Elements beyond Kr have scalar-relativistic core potentials, and lighter ones no relativity.", "search": "The learned potential OrbMol-v2 searched each molecule's shapes, conformers and spins. It sought the path from random guesses with the bonds half made, and by drawing the free molecules together, and followed each saddle down on both sides. Isomers of one complex are taken to interconvert freely.", "structures": "The lowest few forms of each molecule and the lowest path's saddles were relaxed in ωB97X-D3(BJ), in def2-TZVP with def2-SVP on C and H. So were that path's intermediates, and the reactants' complex and the deepest one where the potential binds them by over 34 kJ/mol, in one whole spin. That functional also gave the harmonic vibrations (by finite differences), the dipoles, the Mayer bond orders and the Hirshfeld charges, whose free atoms are spherical, spin-restricted Hartree–Fock ones.", "energies": "Single points on those structures in def2-TZVPD, with no counterpoise correction. ωB97M-V is the main method, and each molecule has the spin that is lowest in it. Open shells are unrestricted, and so is a singlet saddle, pair's complex or molecule with a partly filled d shell, where ωB97X-D3(BJ) finds that lower. Those states were tested for stability only in that functional, from which the others start. The d⁰ molecules of Cr, Ru and Os were tested too, unless a doubt says otherwise, but are taken as open shells only where all four functionals prefer that by 8 kJ/mol or more, since exact exchange favours it. Other singlet molecules are restricted and untested. r²SCAN has no exact exchange, and usually puts barriers too low. Spin–orbit coupling is left out, but for the levels of free O, OH and halogen atoms, which are from separate first-order PBE0 runs in our DFT code.", "CCSD(T)": "On restricted Hartree–Fock orbitals with a frozen core, in def2-TZVPP, plus MP2's change on going to def2-QZVPP. It isn't extrapolated to a complete basis. Transition metals' outer s and p shells, and the d shells of Ga to Br and In to I, are correlated in these valence bases with no counterpoise correction, which overbinds their saddles and complexes (by up to 26 kJ/mol, or 39%, in a few tests in MP2).", "thermal_terms": "Ideal gases at 1 bar, of rigid rotors with unscaled harmonic vibrations, each in one conformer. The entropy of modes under about 100 cm⁻¹ is damped by Grimme's formula. All the methods share these terms.", "rates": "Transition-state theory from the free reactants over each saddle, with Eckart's tunnelling. That is in series with their meeting, as hard spheres 5 Å across, and with the products' parting, by detailed balance with such a meeting (or for a single product, with its falling apart at kT/h). They're forward rates, in the limit of high pressure, with any complex in a steady state. An error of 10 kJ/mol changes one eightfold at 300 °C. The shared entropies' error can be tenfold too, and isn't in the spread."}, "known_errors": ["Against measurements on small molecules, ωB97M-V missed three of our five marks. Its reaction enthalpies are off by 7 kJ/mol on average (8%) in 27 cases with no transition metal, which passed, and by 20 (24%) in 14 with one, which missed. Its 16 rates of abstraction are off threefold on average, which passed. Its 12 other rates are off twentyfold, and their changes between like cases by 106%, which missed. The worst are its only two of transition metals: Ti(NMe2)4 with NH3 is ten million times too slow, for no known reason, and Fe(CO)4 with H2, which changes spin, 20,000 times too fast. Its 20 activation energies are off by 7 kJ/mol (42%), which missed. In that order CCSD(T), which lacks that Ti case, is off by 6%, 16%, elevenfold, eightfold and 21%. Four more cases have no calculated rate. Nearly all the rates are of silanes and germanes, and none is of Mo, W, Ru, Rh or Ir, nor of an exchange between centres, a silylation, an addition to an oxo or a transfer of O.", "In 47 random cases with a rate, most of them small, a separate search from other random starts gave one over ten times higher in 1 (2%), by 300,000 times, and over ten times lower in 2.", "DFT refines only the potential's lowest saddle for a stage, unless that fails. "], "molecules": {"SiH(CH3)3": {"spin": "singlet", "reacting_bonds": ["Si–H 1.49 Å, order 0.94"], "charges_e": ["Si +0.36"], "dipole_D": 0.64, "symmetry_number": 3}, "SiHCl": {"spin": "singlet", "dipole_D": 1.05, "symmetry_number": 1}, "CH3Si(CH3)2SiH2Cl": {"spin": "singlet", "reacting_bonds": ["Si–Si 2.33 Å, order 0.91", "Si–H 1.49 Å, order 0.94"], "charges_e": ["Si +0.29", "Si +0.22"], "dipole_D": 2.48, "symmetry_number": 1}}, "the_parted_bond_in_the_product": "Si–H 3.24 Å, order 0.00", "reaction_enthalpy_at_298_K_kJ_mol": {"ωB97M-V": -176.1, "PW6B95-D3(BJ)": -187.6, "PBE0-D3(BJ)": -204.7, "r²SCAN-D4": -204.7, "CCSD(T)": -184.0, "range": "28.6 kJ/mol, 15% of their mean size", "signs": "agree"}, "of_which_zero_point_kJ_mol": 9.7, "reaction_entropy_at_298_K_J_mol_K": -157.6, "ωB97M-V_reaction_free_energy_at_1_bar_kJ_mol": {"100 °C": -116.7, "200 °C": -100.1, "300 °C": -83.7, "400 °C": -67.3}, "paths": [{"whole_spin": "singlet", "tries": 128, "path": "The lowest found. A lower one may exist.", "stages": [{"saddle_between": "the reactants' complex and the product, by descents on the potential, whose saddle is like this one", "imaginary_mode_cm-1": "388i", "enthalpy_over_the_free_reactants_at_298_K_kJ_mol": {"ωB97M-V": -11.0, "PW6B95-D3(BJ)": -25.4, "PBE0-D3(BJ)": -40.3, "r²SCAN-D4": -43.6, "CCSD(T)": -10.4, "range": "33.2 kJ/mol, 127% of their mean size", "signs": "agree"}, "of_which_zero_point_kJ_mol": 5.2, "entropy_at_298_K_J_mol_K": -161.3, "parting": ["Si–H 1.78 Å, order 0.34"], "forming": ["Si–Si 2.41 Å, order 0.71", "Si–H 1.63 Å, order 0.59"], "charge_on_the_first_reactants_atoms_e": 0.15, "structure_Å": "C 0.00 0.00 0.00; H 0.95 0.50 -0.24; H -0.25 0.23 1.05; H -0.80 0.41 -0.63; Si 0.16 -1.84 -0.23; H -0.53 -3.14 0.78; C 0.09 -2.47 -1.98; H -0.68 -1.95 -2.57; H 1.07 -2.32 -2.47; H -0.13 -3.55 -2.01; C 1.77 -2.36 0.57; H 1.77 -2.13 1.65; H 2.61 -1.81 0.11; H 1.97 -3.44 0.45; Si -2.02 -2.54 0.51; H -2.40 -3.98 0.36; Cl -2.39 -2.08 2.52"}], "lowest_complexes_found": [{"what": "the reactants' complex", "enthalpy_over_the_free_reactants_at_298_K_kJ_mol": {"ωB97M-V": -39.5, "PW6B95-D3(BJ)": -49.1, "PBE0-D3(BJ)": -56.6, "r²SCAN-D4": -56.2, "range": "17.1 kJ/mol, 34% of their mean size", "signs": "agree"}, "entropy_at_298_K_J_mol_K": -145.5, "parting": ["Si–H 1.57 Å, order 0.57"], "forming": ["Si–Si 2.95 Å, order 0.26", "Si–H 1.73 Å, order 0.36"], "charge_on_the_first_reactants_atoms_e": 0.19}]}], "rates": {"°C": [100, 200, 300, 400], "log10_rate_constant_cm3_per_molecule_and_s": {"ωB97M-V": [-13.4, -13.6, -13.7, -13.7], "PW6B95-D3(BJ)": [-11.4, -12.0, -12.4, -12.6], "PBE0-D3(BJ)": [-9.7, -10.4, -11.0, -11.5], "r²SCAN-D4": [-9.5, -10.1, -10.7, -11.2], "CCSD(T)": [-13.5, -13.7, -13.7, -13.8], "range": [4.0, 3.6, 3.0, 2.6]}, "ωB97M-V_log10_chance_per_collision": [-3.9, -4.2, -4.4, -4.4], "ωB97M-V_limited_at_300_°C_by": "a saddle", "ωB97M-V_tunnelling_factor_at_the_highest_saddle": [1.0, 1.0, 1.0, 1.0]}, "doubts": ["A single product has to lose its energy in collisions, so at a reactor's low pressure the rate can be far lower, or the product may fall apart in another way.", "Some of these results are doubtful; see the notes after them."], "notes_on_the_results": {"doubts": ["Its highest saddle lies below the free reactants in electronic energy, where transition-state theory overstates the rate. No barrier was sought on the way into the complex before it."]}, "run_times": ["search over shapes, conformers and spins, with the learned potential OrbMol-v2, 3 runs (3 to 17 atoms): 14 to 25 s each on 4 vCPUs (AMD EPYC, Intel Xeon).", "ωB97X-D3(BJ) relaxations and vibrations, and single points in four functionals, in PySCF, 2 runs (3 to 14 atoms): 33 to 213 s each on 4 vCPUs (AMD EPYC).", "ωB97X-D3(BJ) relaxations and vibrations, and single points in four functionals, in PySCF (17 atoms): 694 s on 8 vCPUs (AMD EPYC).", "search for a reaction's path, with the learned potential OrbMol-v2, 2 runs (17 atoms): 357 to 420 s each on 16 vCPUs (AMD EPYC).", "ωB97X-D3(BJ) saddle search and vibrations, and single points in four functionals, in PySCF (17 atoms): 470 s on 8 vCPUs (AMD EPYC).", "ωB97X-D3(BJ) relaxation of a complex, its vibrations, and single points in four functionals, in PySCF (17 atoms): 613 s on 8 vCPUs (AMD EPYC).", "CCSD(T) in a triple-zeta basis, and MP2 in that and a quadruple-zeta one, in PySCF, 2 runs (17 atoms): 1,979 to 2,389 s each on 16 vCPUs (AMD EPYC).", "CCSD(T) in a triple-zeta basis, and MP2 in that and a quadruple-zeta one, in PySCF (14 atoms): 525 s on 8 vCPUs (Intel Xeon).", "CCSD(T) in a triple-zeta basis, and MP2 in that and a quadruple-zeta one, in PySCF (3 atoms): 40 s on 4 vCPUs (AMD EPYC)."]}